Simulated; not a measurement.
{"formula": "Ba9As4S15", "space_group": "R3m", "property": "band gap", "method": {"name": "HSE06, without phonons or spin–orbit coupling, but for the values that name the coupling", "program": "dft", "known_error": "In our tests on 150 semiconductors to which it gave 1 to 4 eV, HSE06 missed the measured gap by 0.3 eV on average, and was up to about 1 eV too narrow in ionic ones."}, "notes": ["HSE06's band edges were sought on its k-mesh, at points where the ground state's bands lie at or near their edges, and where its own levels pointed to a narrower gap. So a place that symmetry doesn't fix is usually taken from those bands, and is only rough.", "Coordinates of k are in the reciprocal axes of the conventional cell."], "values": {"band_gap_eV": 2.75, "gap_type": "indirect", "valence_top_at": "near k = (0, 0.04, 0.21)", "conduction_bottom_at": "near k = (0.11, 0.89, 0.08)", "least_direct_gap_eV": 2.92, "least_direct_gap_at": "near k = (0.16, 0.76, 0.14)", "band_gap_with_spin_orbit_eV": 2.74}, "structure": {"cell": {"a": 18.837, "c": 8.073}, "sites": [["Ba", "9b", 0.0854, 0.9146, 0], ["Ba", "18c", 0.1063, 0.4251, 0.1574], ["As", "3a", 0, 0, 0.5994], ["As", "9b", 0.1937, 0.8063, 0.7281], ["S", "9b", 0.1468, 0.8532, 0.2972], ["S", "9b", 0.2514, 0.7486, 0.8905], ["S", "9b", 0.2711, 0.7289, 0.3926], ["S", "18c", 0.02, 0.4188, 0.5018]], "relaxed_in": "r²SCAN+rVV10", "starting_structure": "a guess, made by putting other elements into another crystal's structure, and relaxing or resizing it with learned potentials"}, "ground_state": {"method": "r²SCAN+rVV10", "program": "dft", "energy_above_hull_meV_per_atom": 7, "band_gap_eV": 2.14, "magnetic_order": "none"}, "notes_on_the_results": {"notes": ["The gap with spin–orbit coupling is HSE06's, less the 0.01 eV that the coupling takes from the gap in r²SCAN on this structure."]}, "run_times": {"this_property": ["HSE06 single point with band energies (28 atoms, 3×3×3 k-mesh, bands at 6 k-points): 96 s on 32 vCPUs (AMD EPYC).", "r²SCAN single point (28 atoms, 3×3×3 k-mesh): 34 s on 4 vCPUs (AMD EPYC).", "r²SCAN single point (28 atoms, 54 k-points): 23 s on 16 vCPUs (AMD EPYC).", "r²SCAN single point with band energies, 4 runs (28 atoms, 3×3×3 k-mesh): from 25 s (bands at 20 k-points) to 44 s (bands at 38 k-points) on 16 vCPUs (AMD EPYC), summing to 2.2 min.", "r²SCAN+SOC single point with band energies (28 atoms, 3×3×3 k-mesh, with a search for the band edges over many further k-points): 2.6 min on 16 vCPUs (AMD EPYC).", "Together these used 2.3 vCPU-hours.", "Of these, the runs added for a study of the band edges with spin–orbit coupling (methods run: r²SCAN, r²SCAN+SOC) used 84 vCPU-minutes.", "A calculation may also rest on runs that weren't added for it."]}}